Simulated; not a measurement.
{"formula": "Ba2Pt3AgSi4", "space_group": "P-4m2", "property": "plasma frequency and Fermi velocity", "method": {"name": "r²SCAN", "program": "The DFT code and BoltzTraP2 26.3.1", "known_error": "In our tests on 28 metals, its plasma frequencies missed the measured ones by 13% in the median and were mostly too high, most of all in the magnets Fe and FeSn, at 1.7 and 2.6 times the measured."}, "notes": ["BoltzTraP2 interpolated the bands from 660 irreducible k-points. The sums over the Fermi surface are at 300 K, without spin–orbit coupling. The plasma frequency is Drude's, unscreened. All electrons are taken to have one mean free path λ, which isn't calculated. Correlations that make electrons heavier are left out."], "values": {"plasma_frequency_eV": 4.13, "rms_fermi_velocity_1e5_m_per_s": 5.15, "resistivity_times_mean_free_path_1e-16_ohm_m2": 15.7, "lowest_plasma_frequency_eV": 2.75, "highest_plasma_frequency_eV": 4.67, "resistivity_times_mean_free_path_along_best_axis_1e-16_ohm_m2": 12.1, "resistivity_times_mean_free_path_along_worst_axis_1e-16_ohm_m2": 38.1}, "structure": {"cell": {"a": 4.447, "c": 10.12}, "sites": [["Ba", "2g", 0, 0.5, 0.2542], ["Pt", "1a", 0, 0, 0], ["Pt", "2g", 0, 0.5, 0.614], ["Ag", "1b", 0.5, 0.5, 0], ["Si", "1c", 0.5, 0.5, 0.5], ["Si", "1d", 0, 0, 0.5], ["Si", "2g", 0, 0.5, 0.8701]], "relaxed_in": "r²SCAN", "starting_structure": "a guess, made by putting other elements into a known structure and scaling its cell"}, "ground_state": {"method": "r²SCAN", "program": "dft", "energy_above_hull_meV_per_atom": 149, "magnetic_order": "none"}, "notes_on_the_results": {"notes": ["The plasma frequency is 4.67 eV in the ab plane and 2.75 along c, with a root mean square of 4.13. On their own k-mesh, these sums have 0.49 states per eV and atom at the Fermi level.", "The resistivity times λ is 12.1 × 10⁻¹⁶ Ω m² in the ab plane and 38.1 along c, with a harmonic mean of 15.7."]}, "run_times": {"this_property": ["r²SCAN single point with band energies (10 atoms, 256 k-points, bands at 50 k-points): 27 s on 4 vCPUs (AMD EPYC).", "r²SCAN single point with band energies, 6 runs (10 atoms, 256 k-points): from 14 s (bands at 115 k-points) to 25 s (bands at 660 k-points) on 16 vCPUs (AMD EPYC), summing to 1.9 min.", "BoltzTraP2, band interpolation and Boltzmann transport, 4 runs (10 atoms, 7 bands): from 5 s (50 irreducible k-points) to 10 s (660 irreducible k-points) on 4 vCPUs (AMD EPYC), summing to 28 s.", "Together these used 34 vCPU-minutes."]}}